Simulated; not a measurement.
{"formula": "Pd6PtZn", "space_group": "Fm-3m", "property": "plasma frequency and Fermi velocity", "method": {"name": "r²SCAN", "program": "The DFT code and BoltzTraP2 26.3.1", "known_error": "In our tests on 28 metals, its plasma frequencies missed the measured ones by 13% in the median and were mostly too high, most of all in the magnets Fe and FeSn, at 1.7 and 2.6 times the measured."}, "notes": ["BoltzTraP2 interpolated the bands from 7140 irreducible k-points. The sums over the Fermi surface are at 300 K, without spin–orbit coupling. The plasma frequency is Drude's, unscreened. All electrons are taken to have one mean free path λ, which isn't calculated. Correlations that make electrons heavier are left out."], "values": {"plasma_frequency_eV": 6.25, "rms_fermi_velocity_1e5_m_per_s": 4.14, "resistivity_times_mean_free_path_1e-16_ohm_m2": 6.19}, "structure": {"cell": {"a": 7.779}, "sites": [["Pd", "24d", 0, 0.25, 0.25], ["Pt", "4a", 0, 0, 0], ["Zn", "4b", 0.5, 0.5, 0.5]], "relaxed_in": "r²SCAN", "starting_structure": "a guess, made by putting other elements into another crystal's structure, and relaxing or resizing it with learned potentials"}, "ground_state": {"method": "r²SCAN", "program": "dft", "energy_above_hull_meV_per_atom": 0, "magnetic_order": "none"}, "notes_on_the_results": {"notes": ["On their own k-mesh, these sums have 1.29 states per eV and atom at the Fermi level."]}, "run_times": {"this_property": ["r²SCAN single point with band energies, 3 runs (8 atoms, 7×7×7 k-mesh): from 10 s (bands at 72 k-points) to 25 s (bands at 165 k-points) on 4 vCPUs (AMD EPYC), summing to 48 s.", "r²SCAN single point with band energies, 18 runs (8 atoms, 7×7×7 k-mesh): from 9 s (bands at 413 k-points) to 22 s (bands at 1,020 k-points) on 16 vCPUs (AMD EPYC), summing to 4.6 min.", "BoltzTraP2, band interpolation and Boltzmann transport, 6 runs (8 atoms, 15 bands): from 12 s (35 irreducible k-points) to 2.3 min (2,600 irreducible k-points) on 4 vCPUs (AMD EPYC), summing to 4.1 min.", "BoltzTraP2, band interpolation and Boltzmann transport (8 atoms, 15 bands, 7,140 irreducible k-points): 9.7 min on 32 vCPUs (Intel Xeon).", "Together these used 6.7 vCPU-hours."]}}